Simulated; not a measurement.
{"solid": "V8N", "about": "A crystal that was calculated as a possible film or rival in conductors' atomic layer deposition. It may be unstable, or no solid at these temperatures. It was relaxed from a database's structure, with no shaking. No other forms were searched, so this needn't be the lowest or the usual one.", "method": "Plane-wave PAW DFT, with no Hubbard U or spin–orbit coupling. rev-vdW-DF2 made the structures, and the other functionals are single points on those. Each energy had a search for lower electronic states, and is extrapolated to no smearing. optB88-vdW is close kin to rev-vdW-DF2, so their agreement shows little, and RPBE has no dispersion, which leaves layered and molecular crystals strained or unbound. Every functional's thermal terms come from rev-vdW-DF2's harmonic phonons (by phonopy), at a fixed volume, with no electronic, magnetic or configurational entropy. Melting, sublimation and other changes of phase are ignored.", "lab_check": "This sort of solid hasn't been checked against measurements here.", "formation_in_eV_an_atom": {"from": "solid V and N₂ as an ideal gas at 1 bar", "static_energy": {"rev-vdW-DF2": -0.366, "r²SCAN+rVV10": -0.402, "optB88-vdW": -0.365, "RPBE": -0.297}, "agreement_on_that": "The methods agree on the sign, and range over 0.11 eV an atom, or 29% of their mean.", "enthalpy_at_298_K": {"rev-vdW-DF2": -0.362, "r²SCAN+rVV10": -0.399, "optB88-vdW": -0.362, "RPBE": -0.293}, "free_energy_at_200_°C": {"rev-vdW-DF2": -0.287, "r²SCAN+rVV10": -0.324, "optB88-vdW": -0.286, "RPBE": -0.218}, "free_energy_at_300_°C": {"rev-vdW-DF2": -0.271, "r²SCAN+rVV10": -0.308, "optB88-vdW": -0.27, "RPBE": -0.202}, "free_energy_at_400_°C": {"rev-vdW-DF2": -0.255, "r²SCAN+rVV10": -0.292, "optB88-vdW": -0.254, "RPBE": -0.186}}, "in_rev-vdW-DF2": {"space_group": "P4_2/mnm (136)", "volume_in_Å³_an_atom": 12.34, "shortest_distances_in_Å": {"N–N": 2.955, "N–V": 1.934, "V–V": 2.478}, "structure": {"cell": {"a_Å": 8.67, "b_Å": 8.67, "c_Å": 2.955, "alpha": 90.0, "beta": 90.0, "gamma": 90.0}, "fractional_positions": "V 0.8423 0.1577 0.5000; V 0.1577 0.8423 0.5000; V 0.6577 0.6577 0.0000; V 0.3423 0.3423 0.0000; V 0.3877 0.6123 0.5000; V 0.6123 0.3877 0.5000; V 0.1123 0.1123 0.0000; V 0.8877 0.8877 0.0000; V 0.8851 0.6265 0.5000; V 0.1149 0.3735 0.5000; V 0.6149 0.1265 0.0000; V 0.3851 0.8735 0.0000; V 0.6265 0.8851 0.5000; V 0.3735 0.1149 0.5000; V 0.1265 0.6149 0.0000; V 0.8735 0.3851 0.0000; N 0.0000 0.0000 0.5000; N 0.5000 0.5000 0.0000"}, "phonons": {"atoms_in_the_supercell": 54, "highest_in_cm⁻¹_with_no_LO–TO_splitting": 716, "zero_point_energy_in_eV_an_atom": 0.05, "entropy_at_298_K_in_J/K_a_mole_of_formula_units": 207.6}}, "run_times": ["rev-vdW-DF2 relaxation of a crystal (18 atoms): 22 s on 16 vCPUs (AMD EPYC).", "rev-vdW-DF2 single point, with a search for lower electronic states (18 atoms): 31 s on 16 vCPUs (AMD EPYC).", "r²SCAN+rVV10 single point, with a search for lower electronic states (18 atoms): 91 s on 16 vCPUs (Intel Xeon).", "optB88-vdW single point, with a search for lower electronic states (18 atoms): 27 s on 16 vCPUs (AMD EPYC).", "RPBE single point, with a search for lower electronic states (18 atoms): 48 s on 16 vCPUs (Intel Xeon).", "rev-vdW-DF2 forces for phonopy's finite displacements, in the DFT code (54 atoms): 206 s on 16 vCPUs (AMD EPYC)."]}